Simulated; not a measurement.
{"formula": "Lu5Y11O24", "space_group": "P1", "property": "dielectric response", "method": {"name": "r²SCAN perturbation theory, at 0 K", "program": "dft", "known_error": "In our tests against measurements, in r²SCAN, electronic permittivities of main-group and closed-shell compounds were typically 4% too high (65 crystals), and static ones under 20 were 4% off (85, mostly measured at room temperature)."}, "notes": ["The indices and the reflectance, at normal incidence, hold well below the gap and above the vibrations, and the polarisability is by Clausius and Mossotti's relation. A single permittivity is a mean over directions, and the single index and the reflectance follow from the mean electronic permittivity. The principal indices are listed lowest first, and the birefringence is their spread.", "Tensors have x along a and y in the plane of a and b, and a Born tensor is that of the atom at its site's listed position, with a row for each direction of the field. An element's sites are numbered in the structure's order.", "The listed frequencies are harmonic, at Γ and transverse, with each degenerate set given once. Stability away from Γ wasn't calculated.", "The static permittivity is for a cell that keeps its shape, so it leaves out any part from a piezoelectric strain.", "The remaining notes are on the crystal's structure and ground state.", "The gap in r²SCAN is typically 20 to 30% too narrow, by our tests."], "values": {"static_permittivity": 12.8, "electronic_permittivity": 3.79, "ionic_permittivity": 9.01, "refractive_index": 1.95, "principal_refractive_indices": [1.944, 1.945, 1.947], "birefringence": 0.003, "reflectance_below_the_gap": 0.103, "electronic_polarisability_Å3_per_formula_unit": 67.1, "static_permittivity_tensor": [[12.8, 0, -0.1], [0, 12.8, 0], [-0.1, 0, 12.8]], "electronic_permittivity_tensor": [[3.79, 0, 0], [0, 3.79, 0], [0, 0, 3.79]], "born_charges_e": [{"site": "Lu1", "mean": 3.52, "tensor": [[3.29, 0.1, -0.11], [0.07, 3.9, -0.26], [-0.09, -0.24, 3.37]]}, {"site": "Lu2", "mean": 3.52, "tensor": [[3.76, 0.04, -0.3], [0, 3.26, -0.1], [-0.32, -0.13, 3.54]]}, {"site": "Lu3", "mean": 3.52, "tensor": [[3.77, -0.3, 0.11], [-0.3, 3.54, -0.05], [0.14, -0.08, 3.23]]}, {"site": "Lu4", "mean": 3.52, "tensor": [[3.76, 0.07, -0.32], [0.04, 3.23, -0.08], [-0.35, -0.1, 3.57]]}, {"site": "Lu5", "mean": 3.52, "tensor": [[3.27, -0.16, -0.02], [-0.12, 3.73, 0.34], [0, 0.36, 3.56]]}, {"site": "Y1", "mean": 3.64, "tensor": [[3.88, -0.25, 0.05], [-0.26, 3.69, -0.07], [0.08, -0.09, 3.36]]}, {"site": "Y2", "mean": 3.78, "tensor": [[4.05, 0.38, -0.02], [0.37, 3.05, 0.03], [0.03, 0.05, 4.25]]}, {"site": "Y3", "mean": 3.8, "tensor": [[4.09, -0.27, -0.36], [-0.23, 3.95, -0.53], [-0.4, -0.51, 3.35]]}, {"site": "Y4", "mean": 3.64, "tensor": [[3.87, 0.23, 0.2], [0.26, 3.55, 0.19], [0.18, 0.18, 3.51]]}, {"site": "Y5", "mean": 3.65, "tensor": [[3.38, 0.08, -0.12], [0.06, 4.02, -0.27], [-0.1, -0.25, 3.53]]}, {"site": "Y6", "mean": 3.64, "tensor": [[3.4, 0.05, 0.13], [0.05, 3.45, -0.08], [0.11, -0.06, 4.07]]}, {"site": "Y7", "mean": 3.78, "tensor": [[4.08, -0.2, 0.37], [-0.24, 3.89, 0.49], [0.35, 0.5, 3.37]]}, {"site": "Y8", "mean": 3.78, "tensor": [[2.92, 0, -0.02], [0.01, 4.19, 0.03], [-0.01, -0.02, 4.23]]}, {"site": "Y9", "mean": 3.64, "tensor": [[3.43, 0.09, 0.1], [0.09, 3.46, -0.08], [0.07, -0.06, 4.05]]}, {"site": "Y10", "mean": 3.64, "tensor": [[3.4, -0.15, -0.02], [-0.12, 3.84, 0.28], [0, 0.3, 3.69]]}, {"site": "Y11", "mean": 3.64, "tensor": [[3.91, 0.25, 0.2], [0.27, 3.49, 0.2], [0.18, 0.18, 3.54]]}, {"site": "O1", "mean": -2.42, "tensor": [[-2.35, 0.2, 0.09], [0.3, -2.61, -0.22], [0.08, -0.14, -2.3]]}, {"site": "O2", "mean": -2.45, "tensor": [[-2.43, 0.22, -0.1], [0.23, -2.63, 0.25], [-0.06, 0.16, -2.29]]}, {"site": "O3", "mean": -2.42, "tensor": [[-2.74, -0.29, 0.03], [-0.17, -2.3, -0.01], [-0.02, -0.04, -2.22]]}, {"site": "O4", "mean": -2.42, "tensor": [[-2.17, 0.03, -0.01], [0.08, -2.38, -0.26], [0.08, -0.2, -2.72]]}, {"site": "O5", "mean": -2.45, "tensor": [[-2.41, -0.04, -0.21], [-0.09, -2.22, -0.05], [-0.28, 0, -2.71]]}, {"site": "O6", "mean": -2.4, "tensor": [[-2.14, 0.02, 0.03], [-0.1, -2.84, -0.08], [0.02, -0.01, -2.21]]}, {"site": "O7", "mean": -2.43, "tensor": [[-2.16, -0.01, 0.03], [-0.11, -2.83, -0.1], [0.02, -0.04, -2.28]]}, {"site": "O8", "mean": -2.4, "tensor": [[-2.37, -0.04, -0.24], [-0.1, -2.18, -0.09], [-0.33, -0.01, -2.64]]}, {"site": "O9", "mean": -2.45, "tensor": [[-2.23, 0.01, 0], [0.08, -2.42, -0.27], [0.08, -0.22, -2.7]]}, {"site": "O10", "mean": -2.42, "tensor": [[-2.39, 0.24, -0.12], [0.25, -2.64, 0.27], [-0.06, 0.15, -2.24]]}, {"site": "O11", "mean": -2.43, "tensor": [[-2.71, -0.31, 0.08], [-0.2, -2.28, 0], [0.03, -0.01, -2.29]]}, {"site": "O12", "mean": -2.45, "tensor": [[-2.4, 0.21, 0.07], [0.3, -2.61, -0.23], [0.06, -0.15, -2.33]]}, {"site": "O13", "mean": -2.42, "tensor": [[-2.37, 0.01, 0.23], [-0.05, -2.16, 0.09], [0.21, -0.01, -2.73]]}, {"site": "O14", "mean": -2.42, "tensor": [[-2.2, -0.03, 0.02], [0.02, -2.38, 0.25], [-0.1, 0.29, -2.68]]}, {"site": "O15", "mean": -2.43, "tensor": [[-2.39, -0.2, -0.12], [-0.15, -2.57, -0.22], [-0.14, -0.32, -2.32]]}, {"site": "O16", "mean": -2.45, "tensor": [[-2.75, 0.18, 0.24], [0.09, -2.28, 0.02], [0.18, 0, -2.31]]}, {"site": "O17", "mean": -2.4, "tensor": [[-2.74, 0.09, -0.31], [0.08, -2.22, 0.01], [-0.17, 0, -2.23]]}, {"site": "O18", "mean": -2.43, "tensor": [[-2.45, -0.17, 0.17], [-0.21, -2.51, 0.18], [0.27, 0.24, -2.32]]}, {"site": "O19", "mean": -2.45, "tensor": [[-2.42, -0.16, 0.15], [-0.21, -2.56, 0.2], [0.23, 0.26, -2.36]]}, {"site": "O20", "mean": -2.42, "tensor": [[-2.75, 0.12, -0.28], [0.1, -2.26, 0.04], [-0.16, 0.02, -2.25]]}, {"site": "O21", "mean": -2.45, "tensor": [[-2.75, 0.19, 0.23], [0.1, -2.27, 0.02], [0.17, -0.01, -2.33]]}, {"site": "O22", "mean": -2.42, "tensor": [[-2.18, -0.03, 0], [0.03, -2.38, 0.24], [-0.1, 0.29, -2.7]]}, {"site": "O23", "mean": -2.42, "tensor": [[-2.38, -0.21, -0.11], [-0.16, -2.55, -0.19], [-0.15, -0.29, -2.34]]}, {"site": "O24", "mean": -2.42, "tensor": [[-2.39, -0.01, 0.27], [-0.07, -2.17, 0.13], [0.25, 0.01, -2.71]]}], "infrared_active_frequencies_cm-1": [102, 102, 104, 105, 107, 109, 110, 113, 114, 117, 117, 126, 133, 135, 142, 143, 147, 148, 151, 152, 154, 160, 165, 168, 170, 175, 178, 184, 185, 188, 202, 203, 212, 214, 219, 226, 228, 231, 233, 235, 238, 240, 273, 280, 281, 285, 290, 295, 308, 311, 312, 315, 315, 317, 319, 320, 322, 325, 326, 326, 331, 332, 333, 349, 350, 350, 352, 352, 354, 356, 360, 362, 365, 367, 370, 376, 381, 383, 385, 387, 394, 400, 400, 402, 403, 412, 414, 416, 429, 437, 439, 440, 445, 460, 461, 465, 470, 473, 473, 488, 491, 493, 516, 530, 533, 537, 560, 563, 564, 569, 576, 579, 591, 592, 596, 597, 601], "permittivity_that_each_adds": [0.0, 0.02, 0.0, 0.0, 0.0, 0.0, 0.0, 0.01, 0.0, 0.0, 0.0, 0.0, 0.0, 0.0, 0.01, 0.0, 0.01, 0.0, 0.0, 0.01, 0.01, 0.01, 0.02, 0.0, 0.0, 0.0, 0.01, 0.0, 0.02, 0.01, 0.0, 0.0, 0.0, 0.01, 0.01, 0.01, 0.02, 0.0, 0.1, 0.02, 0.02, 0.04, 0.52, 0.06, 0.21, 1.4, 0.91, 1.13, 0.02, 0.01, 0.05, 0.02, 0.02, 0.08, 0.07, 0.07, 0.17, 0.25, 0.06, 0.02, 0.38, 0.08, 0.37, 0.02, 0.0, 0.01, 0.01, 0.01, 0.02, 0.01, 0.01, 0.06, 0.72, 0.74, 0.79, 0.02, 0.01, 0.01, 0.0, 0.0, 0.01, 0.01, 0.0, 0.0, 0.0, 0.02, 0.02, 0.01, 0.0, 0.0, 0.0, 0.0, 0.0, 0.01, 0.01, 0.02, 0.0, 0.0, 0.0, 0.0, 0.0, 0.0, 0.0, 0.0, 0.0, 0.0, 0.03, 0.03, 0.04, 0.0, 0.0, 0.0, 0.0, 0.0, 0.0, 0.0, 0.0], "other_optical_frequencies_cm-1": [], "highest_polar_longitudinal_frequency_cm-1": 623}, "structure": {"cell": {"a": 9.115, "b": 9.115, "c": 9.115, "alpha": 109.45, "beta": 109.45, "gamma": 109.4}, "sites": [["Lu", "1a", 0, 0, 0], ["Lu", "1a", 0.0328, 0.2825, 0.8169], ["Lu", "1a", 0.2815, 0.8155, 0.0325], ["Lu", "1a", 0.4669, 0.7828, 0.7516], ["Lu", "1a", 0.5298, 0.2812, 0.3147], ["Y", "1a", 0.2167, 0.2501, 0.5328], ["Y", "1a", 0.2493, 0.5306, 0.283], ["Y", "1a", 0.2503, 0.0333, 0.7861], ["Y", "1a", 0.4978, 0.5647, 0.0641], ["Y", "1a", 0.4998, 0.0636, 0.5643], ["Y", "1a", 0.717, 0.7511, 0.5342], ["Y", "1a", 0.7473, 0.0324, 0.2807], ["Y", "1a", 0.7506, 0.5329, 0.7824], ["Y", "1a", 0.782, 0.3127, 0.0326], ["Y", "1a", 0.9677, 0.7827, 0.2491], ["Y", "1a", 0.9994, 0.5007, 0.5035], ["O", "1a", 0.0117, 0.2587, 0.0535], ["O", "1a", 0.0208, 0.5737, 0.2941], ["O", "1a", 0.0229, 0.763, 0.0204], ["O", "1a", 0.2082, 0.7625, 0.7557], ["O", "1a", 0.2177, 0.9899, 0.513], ["O", "1a", 0.2339, 0.5641, 0.0402], ["O", "1a", 0.2641, 0.5053, 0.5282], ["O", "1a", 0.2806, 0.0761, 0.058], ["O", "1a", 0.2895, 0.3028, 0.8152], ["O", "1a", 0.477, 0.486, 0.2706], ["O", "1a", 0.4789, 0.3035, 0.5402], ["O", "1a", 0.4873, 0.8014, 0.512], ["O", "1a", 0.5052, 0.0184, 0.3097], ["O", "1a", 0.5179, 0.7932, 0.0088], ["O", "1a", 0.5205, 0.0599, 0.8253], ["O", "1a", 0.7062, 0.52, 0.0094], ["O", "1a", 0.7186, 0.7767, 0.7992], ["O", "1a", 0.7342, 0.262, 0.2416], ["O", "1a", 0.7602, 0.8047, 0.3249], ["O", "1a", 0.7842, 0.2921, 0.7715], ["O", "1a", 0.7892, 0.5424, 0.5531], ["O", "1a", 0.9763, 0.27, 0.5562], ["O", "1a", 0.9788, 0.0036, 0.7436], ["O", "1a", 0.9885, 0.0451, 0.2478]], "relaxed_in": "r²SCAN", "starting_structure": "a guess, made by putting other elements into another crystal's structure, and relaxing or resizing it with learned potentials"}, "ground_state": {"method": "r²SCAN", "program": "dft", "energy_above_hull_meV_per_atom": 2, "magnetic_order": "none"}, "notes_on_the_results": {"notes": ["Of the 9.01 that the ions add to the mean permittivity, 1.40 comes from the vibration at 285 cm⁻¹ (kinetic energy 83% O and 14% Y), 1.13 from that at 295 cm⁻¹ (68% O and 31% Y) and 0.91 from that at 290 cm⁻¹ (52% O and 45% Y). The lowest vibration that adds 0.1 or more is at 233 cm⁻¹ (80% Y and 18% O), and adds 0.10. The polar vibrations' mean frequency, weighted by what each adds and taken over inverse squares, is 309 cm⁻¹. That leaves out those under 160 cm⁻¹, which together add only 0.10.", "The lowest optical vibration's kinetic energy is 49% Lu and 45% Y, and the highest one's 96% O."]}, "run_times": {"this_property": ["r²SCAN DFPT Γ-point phonons, permittivity and Born charges with their ground state (40 atoms, 3×3×3 k-mesh, further k-points of its own for the field's response): 12 min on 16 vCPUs (Intel Xeon)."]}}